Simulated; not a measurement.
{"material": "amorphous Al₃₅Si₂₅Mg₂₂La₁₈ oxide", "family": "silicate, aluminate and oxynitride glasses", "design": {"Al": 35, "Mg": 22, "Sr": 0, "La": 18, "Y": 0, "Sc": 0, "Ta": 0, "Ti": 0, "nitrogen": 0}, "nominal_atomic_percent": {"Al": 13.92, "Si": 9.94, "Mg": 8.75, "La": 7.16, "O": 60.24}, "method": "One small cell of this glass, which a learned potential quenched from the melt. r²SCAN in the DFT code relaxed the atoms without spin, in a cell whose volume the potential had set, and HSE06 was run on the result. A gap lies between a cell's highest filled and lowest empty levels at Γ, so tail and defect states count. The formation energy is from the elements' crystals and O₂ and N₂ molecules, with no correction. The quench is many orders of magnitude faster than any real melt's, and the glass has no hydrogen or pores, so a deposited film may be denser or lighter. This composition may crystallise or unmix when it is really melted.", "check_against_measurements": "None of these values has been checked against measurements.", "atoms_in_the_cell": {"Al": 12, "La": 6, "Mg": 7, "O": 50, "Si": 8}, "shows_crystalline_order": false, "formation_energy_ev_per_atom": -3.172, "r2scan_gap_ev": 4.439, "hse06_gap_ev": 5.538, "relaxation": {"converged": true, "steps": 6, "energy_change_ev": -0.067, "largest_force_left_ev_per_angstrom": 0.027}, "structure_from_the_learned_potential": {"cubic_cell_side_angstrom": 10.301, "positions_angstrom": {"Al": [[4.403, 5.667, 7.665], [8.967, 7.227, 8.167], [2.578, 3.757, 6.681], [2.487, 1.035, 5.817], [2.097, 0.843, 8.651], [7.008, 9.484, 8.12], [6.724, 0.753, 2.992], [3.883, 5.723, 0.374], [1.129, 3.325, 3.908], [9.633, 4.048, 7.663], [4.079, 8.242, 9.042], [0.705, 6.534, 3.128]], "La": [[8.819, 1.378, 5.745], [3.481, 8.172, 5.346], [7.551, 6.324, 5.468], [1.06, 8.453, 0.249], [4.523, 0.585, 0.728], [4.555, 3.873, 3.991]], "Mg": [[6.625, 7.187, 9.96], [9.801, 1.408, 2.371], [1.678, 3.992, 9.305], [9.198, 8.908, 3.906], [0.541, 5.882, 5.732], [9.324, 5.517, 0.433], [7.396, 2.872, 0.407]], "O": [[7.365, 8.232, 4.075], [5.788, 9.587, 2.492], [2.463, 2.122, 10.114], [0.24, 9.734, 2.51], [7.613, 4.726, 1.139], [0.834, 4.147, 6.659], [1.383, 7.622, 6.113], [8.516, 7.003, 9.8], [6.609, 3.074, 8.96], [0.575, 0.356, 9.481], [5.983, 1.507, 4.428], [2.479, 2.687, 4.962], [1.187, 2.734, 2.187], [3.191, 9.814, 9.171], [6.605, 7.107, 1.777], [6.678, 5.013, 3.628], [9.274, 5.87, 7.079], [9.689, 2.152, 8.048], [0.284, 6.577, 1.456], [0.078, 8.294, 8.185], [2.163, 10.242, 4.393], [1.324, 5.067, 3.912], [5.093, 6.056, 9.419], [3.102, 4.615, 8.229], [6.039, 5.11, 7.136], [2.703, 9.853, 1.734], [3.142, 7.334, 0.018], [1.615, 10.153, 6.977], [9.678, 6.855, 4.265], [5.751, 8.936, 9.317], [3.689, 4.986, 5.868], [4.141, 0.344, 5.96], [5.496, 2.654, 6.57], [10.124, 4.485, 9.303], [8.351, 0.473, 3.473], [6.638, 0.255, 6.739], [6.391, 1.716, 1.595], [4.064, 7.435, 7.47], [8.265, 0.08, 8.924], [3.773, 2.513, 2.12], [8.043, 3.594, 6.722], [9.706, 9.455, 5.793], [2.523, 2.052, 7.384], [4.932, 5.156, 1.729], [4.977, 7.35, 3.85], [2.591, 4.51, 0.702], [9.97, 2.471, 4.224], [9.104, 1.834, 0.463], [7.538, 7.958, 7.426], [1.905, 7.883, 3.302]], "Si": [[6.141, 8.104, 3.056], [1.788, 9.513, 3.006], [0.59, 8.889, 6.746], [6.506, 5.441, 2.066], [2.501, 2.95, 1.253], [9.436, 1.135, 9.326], [5.529, 1.13, 5.956], [6.561, 3.591, 7.466]]}}, "structure_relaxed_by_dft": {"cubic_cell_side_angstrom": 10.301, "positions_angstrom": {"Al": [[4.404, 5.658, 7.672], [8.967, 7.24, 8.17], [2.56, 3.765, 6.675], [2.492, 1.041, 5.821], [2.078, 0.839, 8.653], [7.013, 9.487, 8.135], [6.733, 0.746, 2.987], [3.888, 5.71, 0.361], [1.136, 3.311, 3.899], [9.622, 4.057, 7.668], [4.078, 8.257, 9.028], [0.721, 6.518, 3.124]], "La": [[8.83, 1.379, 5.763], [3.491, 8.207, 5.355], [7.556, 6.341, 5.476], [1.05, 8.44, 0.235], [4.501, 0.589, 0.745], [4.552, 3.902, 4.02]], "Mg": [[6.628, 7.164, 9.964], [9.808, 1.386, 2.355], [1.655, 4.002, 9.298], [9.206, 8.903, 3.897], [0.54, 5.893, 5.734], [9.308, 5.526, 0.438], [7.385, 2.876, 0.404]], "O": [[7.391, 8.218, 4.053], [5.765, 9.581, 2.522], [2.46, 2.131, 10.113], [0.245, 9.705, 2.498], [7.583, 4.742, 1.116], [0.812, 4.146, 6.646], [1.401, 7.622, 6.108], [8.532, 7.03, 9.808], [6.628, 3.098, 8.954], [0.569, 0.363, 9.507], [6.023, 1.501, 4.443], [2.482, 2.687, 4.965], [1.182, 2.743, 2.171], [3.186, 9.819, 9.163], [6.578, 7.104, 1.78], [6.682, 5.005, 3.621], [9.269, 5.887, 7.077], [9.688, 2.164, 8.057], [0.288, 6.581, 1.454], [0.081, 8.299, 8.174], [2.144, 10.251, 4.387], [1.345, 5.052, 3.904], [5.112, 6.019, 9.421], [3.093, 4.612, 8.226], [6.029, 5.107, 7.108], [2.701, 9.833, 1.738], [3.158, 7.336, 0.009], [1.609, 10.153, 6.974], [9.7, 6.844, 4.265], [5.753, 8.926, 9.338], [3.668, 4.993, 5.856], [4.148, 0.358, 5.948], [5.485, 2.655, 6.581], [10.107, 4.514, 9.304], [8.357, 0.458, 3.462], [6.633, 0.256, 6.755], [6.391, 1.699, 1.587], [4.098, 7.434, 7.462], [8.273, 0.085, 8.921], [3.772, 2.518, 2.116], [8.039, 3.595, 6.711], [9.713, 9.437, 5.775], [2.51, 2.056, 7.389], [4.915, 5.15, 1.749], [5.001, 7.33, 3.909], [2.58, 4.519, 0.704], [9.989, 2.437, 4.21], [9.088, 1.845, 0.463], [7.544, 7.968, 7.424], [1.92, 7.873, 3.316]], "Si": [[6.136, 8.095, 3.071], [1.78, 9.492, 3.013], [0.593, 8.88, 6.732], [6.491, 5.436, 2.07], [2.501, 2.956, 1.244], [9.435, 1.149, 9.331], [5.544, 1.138, 5.962], [6.562, 3.602, 7.461]]}}, "run_times": ["a learned potential's quench at 7 K/ps in LAMMPS, 4 melts to a run, 4 runs (397 to 400 atoms): 3,449 to 3,526 s each on 4 vCPUs (AMD EPYC).", "a learned potential's quench of 6 small cells in LAMMPS (78 atoms): 199 s on 4 vCPUs (AMD EPYC).", "r²SCAN relaxation, 6 runs (78 to 83 atoms): 19 to 74 s each on 16 vCPUs (AMD EPYC, Intel Xeon).", "r²SCAN single point, 6 runs (78 to 83 atoms): 6 to 15 s each on 16 vCPUs (AMD EPYC, Intel Xeon).", "HSE06 single point, 6 runs (78 to 83 atoms): 12 to 37 s each on 16 vCPUs (AMD EPYC, Intel Xeon)."]}